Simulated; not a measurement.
{"material": "Pm-3m BaSnO₃(110) on Cmc2₁ ZrGeTe₄(010)", "family": "junctions of semiconductors and insulators", "design": {"substrate": "ZrGeTe4", "film": "BaSnO3", "fit": 1}, "method": "One abrupt interface between two stoichiometric slabs in vacuum, at 0 K, with the film strained to the substrate. Indices are on the axes of each space group's standard setting. Each crystal was relaxed beforehand in r²SCAN+rVV10 in VASP. The learned potential PET-MAD ranked its faces and endings, and with D3 chose the arrangement, and but for magnetic metals and some other magnets set the film's thinning and inner displacements and each slab's far face, which DFT holds as they are. r²SCAN+rVV10 in our DFT code (PAW, 480 eV, dipole correction) relaxed up to 6 Å on each side of the interface, and the same atoms of each slab alone, for up to three pairs of endings. The values are those of the pair with the highest work of separation less the cost of its two cuts, which is the potential's less what the bare slabs gain in DFT. Band edges are those of the unstrained bulk crystals in HSE06, plus any spin–orbit shift from r²SCAN in VASP, lined up by the atoms' potentials in each slab's middle, and followed to the interface along any field there.", "check_against_measurements": {"summary": "The valence offsets were compared with published measurements on 103 pairs, whatever face was measured, and the conduction offsets on 40, many of them derived from measured gaps. They were 0.91 and 0.93 eV off (root mean square). Half of the valence offsets were within 0.38 eV, but 19 missed by over 1 eV, and the worst by 3.9 eV. Sorted afterwards, those with a face that is said to be made neutral by a partly filled plane, or with a warning of a field, did no better than predicting no change, and those with a gap of over 6 eV were about 1.2 eV off. The work and the dipole are unchecked. About a fifth of the library was added after this comparison: most of its magnets, ordered alloys and semimetals, every crystal of over 24 atoms, and those with Pr, Nd or a noble gas.", "properties": {"valence offset": {"bar": "missed, with a mean error in a change of 0.92 eV, against a bar of 0.35 and 1.76 for predicting no change", "least_change_taken_as_resolved": "0.95 eV"}, "conduction offset": {"bar": "missed, with a mean error in a change of 0.70 eV, against a bar of 0.35 and 1.42 for predicting no change", "least_change_taken_as_resolved": "0.95 eV"}}}, "known_limit": "Our DFT code often warns that a k-mesh, which is shifted off Γ, lacks the crystal's symmetry. For 107 bulk crystals with that warning, the HSE06 gaps were within 0.1 eV of VASP's. Its effect on the slabs is untested.", "warnings": ["Spin–orbit coupling may close or invert ZrGeTe₄'s gap, which these edges don't allow for, so they may be out by a few tenths of an eV.", "Nothing tests how far the two crystals would react in time, or whether this interface could be grown. Other faces, endings or oxygen contents can give very different values."], "caution": "Some of these results are doubtful; see the notes after them.", "substrate": {"formula": "ZrGeTe4", "space_group": "Cmc2_1", "lattice_lengths_A": [3.995, 16.255, 11.091], "face": "(010)", "cells_in_the_ending": 1, "outer_planes_before_relaxing": "Te, Te at 1.3 Å, Te at 1.7 Å, Zr at 2.2 Å", "on_the_relaxed_bare_face": "each element's outermost atom lies at a depth of 0.0 Å for Te, 2.2 Å for Zr and 3.4 Å for Ge", "hse06_gap_eV": 0.64, "r2scan_rvv10_gap_without_spin_orbit_coupling_eV": 0.45, "spin_orbit_coupling_included": true, "bare_ionisation_energy_eV": 4.76, "bare_electron_affinity_eV": 4.12}, "film": {"formula": "BaSnO3", "space_group": "Pm-3m", "lattice_lengths_A": [4.123, 4.123, 4.123], "face": "(110)", "cells_in_the_ending": 1, "outer_planes_before_relaxing": "O, BaSnO at 1.5 Å, O₂ at 2.9 Å (the cut goes through a plane of O₂, and leaves it partly filled, with O)", "on_the_relaxed_bare_face": "each element's outermost atom lies at a depth of 0.0 Å for O, 1.0 Å for Ba and 1.3 Å for Sn", "note": "The lattice lengths are the unstrained crystal's, and the bare levels the strained film's.", "hse06_gap_eV": 2.58, "r2scan_rvv10_gap_without_spin_orbit_coupling_eV": 1.63, "spin_orbit_coupling_included": true, "bare_ionisation_energy_eV": 7.7, "bare_electron_affinity_eV": 5.11}, "fit": "2 cells of BaSnO₃(110) on 1 of ZrGeTe₄(010), with [001] along [100], in 44.3 Å² and 106 atoms; the film is strained by −3.1% and −4.9% in the plane and +2.8% along its normal", "values": {"valence_offset_eV": -2.82, "conduction_offset_eV": -0.87, "work_of_separation_J_per_m2": 0.47, "shortest_distance_across_A": 2.43, "interface_dipole_eV": 0.12, "alignment": "a broken gap (type III), with the lower conduction edge in BaSnO₃ and the higher valence edge in ZrGeTe₄"}, "standard_errors": {"valence_offset_eV": 0.2, "conduction_offset_eV": 0.2, "interface_dipole_eV": 0.2}, "definitions": {"valence_offset_eV": "The film's valence edge less the substrate's.", "conduction_offset_eV": "The film's conduction edge less the substrate's.", "work_of_separation_J_per_m2": "The energy to part the interface into two relaxed slabs, with the film still strained.", "shortest_distance_across_A": "The shortest distance between an atom of the substrate and one of the film.", "interface_dipole_eV": "How far joining raises the film's levels against the substrate's, from where a common vacuum level puts them.", "standard_errors": "Rough allowances for tied endings, a field in a slab, charge in r²SCAN's bands or a semimetal's gap on the k-mesh. They aren't statistical, and leave out the method's own error."}, "search": ["the learned potential PET-MAD, with D3's dispersion, relaxed 32 placings, and has a work of separation of 0.56 J/m² for this one", "ZrGeTe₄ ends, before relaxing and in one cell of its face, in Te, Te at 1.3 Å, Te at 1.7 Å, Zr at 2.2 Å", "BaSnO₃ ends, before relaxing and in one cell of its face, in O, BaSnO at 1.5 Å, O₂ at 2.9 Å (the cut goes through a plane of O₂, and leaves it partly filled, with O)"], "other_endings": [], "bonding": "shortest distance across 2.43 Å (O–Te, the film's atom first); contacts within 1.17 times their covalent radii and 0.7 Å of both atoms' shortest: Sn–Te 2.3 per nm² at 2.96 Å", "structure": {"cell_A": [[3.995, 0.0, 0.0], [0.0, 11.091, 0.0], [0.0, 0.0, 60.48]], "symbols": "Te Te Te Zr Te Ge Ge Te Zr Te Te Te Te Te Te Zr Te Ge Ge Te Zr Te Te Te Te Te Te Zr Te Ge Ge Te Zr Te Te Te O Ba Sn O O O Ba Sn O O O Ba Sn O O O Ba Sn O O O Ba Sn O O O Ba Sn O O O Ba Sn O O O Ba Sn O O O Ba Sn O O O Ba Sn O O O Ba Sn O O O Ba Sn O O O Ba Sn O O O Ba Sn O O", "substrate_atoms": 36, "positions_from_the_learned_potential_A": [[0.01, 10.73, 7.42], [0.0, 2.08, 8.66], [1.99, 8.04, 9.01], [2.0, 0.02, 9.54], [2.0, 4.7, 10.66], [3.99, 7.69, 10.78], [2.0, 2.13, 11.46], [0.0, 10.26, 11.58], [4.0, 5.55, 12.69], [4.0, 2.52, 13.2], [2.0, 7.61, 13.54], [2.0, 5.22, 14.87], [2.0, 10.76, 15.46], [2.0, 2.07, 16.8], [0.0, 8.07, 17.13], [4.0, 0.01, 17.65], [0.0, 4.7, 18.78], [2.0, 7.66, 18.88], [0.0, 2.12, 19.58], [2.0, 10.24, 19.68], [2.0, 5.55, 20.81], [2.0, 2.52, 21.33], [4.0, 7.61, 21.66], [4.0, 5.22, 23.0], [4.0, 10.76, 23.59], [4.0, 2.07, 24.92], [2.0, 8.07, 25.26], [2.0, 11.08, 25.75], [2.0, 4.66, 26.89], [0.0, 7.68, 27.01], [1.99, 2.1, 27.72], [0.0, 10.25, 27.77], [0.0, 5.55, 28.92], [3.99, 2.48, 29.48], [2.0, 7.64, 29.6], [2.0, 5.19, 31.06], [2.0, 3.27, 53.06], [0.01, 7.65, 52.04], [2.0, 4.71, 51.75], [0.01, 5.05, 51.95], [2.0, 6.27, 50.46], [2.0, 3.5, 50.16], [0.0, 4.78, 48.76], [2.0, 7.53, 48.83], [0.01, 7.52, 48.81], [2.0, 3.37, 47.32], [2.0, 6.15, 47.32], [0.01, 7.53, 45.83], [2.0, 4.76, 45.83], [0.01, 4.76, 45.83], [2.0, 6.15, 44.33], [2.0, 3.37, 44.33], [0.01, 4.76, 42.83], [2.0, 7.53, 42.83], [0.01, 7.53, 42.83], [2.0, 3.37, 41.33], [2.0, 6.15, 41.33], [0.01, 7.53, 39.83], [2.0, 4.76, 39.83], [0.01, 4.76, 39.83], [2.0, 6.15, 38.34], [2.0, 3.37, 38.34], [0.0, 4.79, 36.92], [2.0, 7.55, 36.84], [0.01, 7.52, 36.84], [2.0, 3.45, 35.45], [2.0, 6.29, 35.22], [0.0, 7.6, 33.52], [2.0, 4.75, 33.97], [0.01, 4.92, 33.87], [2.0, 3.37, 32.47], [2.0, 8.82, 53.06], [0.01, 2.1, 52.04], [2.0, 10.25, 51.75], [0.01, 10.6, 51.95], [2.0, 0.73, 50.46], [2.0, 9.05, 50.16], [0.0, 10.32, 48.76], [2.0, 1.99, 48.83], [0.01, 1.98, 48.81], [2.0, 8.92, 47.32], [2.0, 0.6, 47.32], [0.01, 1.99, 45.83], [2.0, 10.31, 45.83], [0.01, 10.31, 45.83], [2.0, 0.6, 44.33], [2.0, 8.92, 44.33], [0.01, 10.31, 42.83], [2.0, 1.99, 42.83], [0.01, 1.99, 42.83], [2.0, 8.92, 41.33], [2.0, 0.6, 41.33], [0.01, 1.99, 39.83], [2.0, 10.31, 39.83], [0.01, 10.31, 39.83], [2.0, 0.6, 38.34], [2.0, 8.92, 38.34], [0.0, 10.3, 36.9], [2.0, 1.98, 36.84], [0.01, 1.98, 36.79], [2.0, 9.07, 35.5], [2.0, 0.74, 35.16], [0.01, 2.09, 33.75], [2.0, 10.24, 33.9], [0.01, 10.6, 33.67], [2.0, 8.8, 32.58]], "relaxed_positions_A": [[0.01, 10.73, 7.42], [0.0, 2.08, 8.66], [1.99, 8.04, 9.01], [2.0, 0.02, 9.54], [2.0, 4.7, 10.66], [3.99, 7.69, 10.78], [2.0, 2.13, 11.46], [0.0, 10.26, 11.58], [4.0, 5.55, 12.69], [4.0, 2.52, 13.2], [2.0, 7.61, 13.54], [2.0, 5.22, 14.87], [2.0, 10.76, 15.46], [2.0, 2.07, 16.8], [0.0, 8.07, 17.13], [4.0, 0.01, 17.65], [0.0, 4.7, 18.78], [2.0, 7.66, 18.88], [0.0, 2.12, 19.58], [2.0, 10.24, 19.68], [2.0, 5.55, 20.81], [2.0, 2.52, 21.33], [4.0, 7.61, 21.66], [4.0, 5.22, 23.0], [4.0, 10.76, 23.59], [4.0, 2.07, 24.92], [2.0, 8.07, 25.26], [2.0, 11.09, 25.77], [2.0, 4.66, 26.92], [0.0, 7.66, 27.0], [2.0, 2.1, 27.76], [0.0, 10.24, 27.79], [0.0, 5.55, 28.92], [4.0, 2.49, 29.54], [2.0, 7.64, 29.63], [2.0, 5.24, 31.11], [2.0, 3.26, 53.12], [0.0, 7.64, 52.11], [2.0, 4.69, 51.81], [0.0, 5.03, 52.01], [2.0, 6.26, 50.53], [2.0, 3.49, 50.22], [0.0, 4.76, 48.83], [2.0, 7.52, 48.9], [0.0, 7.51, 48.88], [2.0, 3.36, 47.39], [2.0, 6.13, 47.39], [0.0, 7.52, 45.89], [2.0, 4.74, 45.89], [0.0, 4.74, 45.89], [2.0, 6.13, 44.39], [2.0, 3.36, 44.39], [0.0, 4.74, 42.89], [2.0, 7.52, 42.89], [0.0, 7.52, 42.89], [2.0, 3.36, 41.4], [2.0, 6.13, 41.4], [0.0, 7.52, 39.9], [2.0, 4.74, 39.9], [0.0, 4.74, 39.9], [2.0, 6.13, 38.4], [2.0, 3.36, 38.4], [0.0, 4.77, 36.95], [2.0, 7.52, 36.89], [0.0, 7.51, 36.96], [2.0, 3.44, 35.54], [2.0, 6.28, 35.27], [0.0, 7.56, 33.47], [2.0, 4.72, 34.03], [0.0, 4.9, 33.97], [2.0, 3.31, 32.59], [2.0, 8.8, 53.12], [0.0, 2.09, 52.11], [2.0, 10.24, 51.81], [0.0, 10.58, 52.01], [2.0, 0.71, 50.53], [2.0, 9.04, 50.22], [0.0, 10.31, 48.83], [2.0, 1.97, 48.9], [0.0, 1.96, 48.88], [2.0, 8.9, 47.39], [2.0, 0.59, 47.39], [0.0, 1.97, 45.89], [2.0, 10.29, 45.89], [0.0, 10.29, 45.89], [2.0, 0.59, 44.39], [2.0, 8.9, 44.39], [0.0, 10.29, 42.89], [2.0, 1.97, 42.89], [0.0, 1.97, 42.89], [2.0, 8.9, 41.4], [2.0, 0.59, 41.4], [0.0, 1.97, 39.9], [2.0, 10.29, 39.9], [0.0, 10.29, 39.9], [2.0, 0.59, 38.4], [2.0, 8.9, 38.4], [0.0, 10.29, 36.95], [2.0, 1.96, 36.9], [0.0, 1.96, 36.91], [2.0, 9.05, 35.58], [2.0, 0.72, 35.24], [0.0, 2.07, 33.74], [2.0, 10.22, 33.99], [0.0, 10.55, 33.8], [2.0, 8.83, 32.65]], "largest_force_eV_per_A": 0.02}, "notes_on_the_results": {"warnings": ["In the slab of BaSnO₃, the elements' potentials have shifted from the bulk's by amounts that differ by 0.27 eV, and their mean places its edges.", "BaSnO₃'s bare levels, and so the dipole, are those of its partly filled plane, and may be far from a real surface's. So may the line-up, where the crystals hardly bond.", "In r²SCAN's narrower gaps the two crystals' bands overlap, so charge that passes between them may make the offsets too small."]}, "run_times": ["structure search with the learned potential PET-MAD and D3 (106 atoms): 352 s on 16 vCPUs (AMD EPYC).", "r²SCAN+rVV10 potentials and edges of a bulk crystal in our DFT code, 2 runs (5 to 12 atoms): 8 to 12 s each on 16 vCPUs (AMD EPYC).", "HSE06 band edges of a bulk crystal in our DFT code, 2 runs (5 to 12 atoms): 6 to 29 s each on 16 vCPUs (AMD EPYC).", "r²SCAN+rVV10 relaxation of a slab in our DFT code, 3 runs (36 to 106 atoms): 42 to 621 s each on 16 vCPUs (AMD EPYC).", "r²SCAN+rVV10 single point of a slab in our DFT code, 3 runs (36 to 106 atoms): 31 to 128 s each on 16 vCPUs (AMD EPYC, Intel Xeon)."]}